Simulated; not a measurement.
{"subject": "a clean grain boundary", "material": "RuAl (CsCl type)", "boundary": "Σ41 (443)[1-10] symmetric tilt boundary", "method": "Plane-wave PAW DFT in our DFT code, at 0 K, without vibrations or spin–orbit coupling. The cell is a periodic bicrystal of 104 atoms, with two equivalent boundaries about 12 Å apart. r²SCAN relaxed its atoms (to 0.01 eV/Å, from a shaken start in place of the program's test for saddles) and its third vector, with the other two held at r²SCAN's bulk lattice. The boundary's energy is the bicrystal's excess over the perfect crystal, on the same k-points in the plane. The work of separation is the energy to part one boundary into two faces in the same repeat, so it has no plastic work and no larger reconstruction. The faces are as the cut leaves them, and may keep part of the boundary. r²SCAN relaxed the faces on a coarser mesh, and their energy is on the bicrystal's. The values in PBEsol and RPBE are single points on r²SCAN's structures, scaled evenly to each method's own bulk volume. The bicrystal's mesh has 64 k-points, a Gaussian smearing of 0.15 eV is extrapolated to none, and the smooth cutoff's middle is 450 eV in r²SCAN, 450 eV in PBEsol and 450 eV in RPBE. The search for lower electronic states was on for these energies.", "search": "Potentials only proposed the structures. 322 trials, many with annealing, varied the grains' slide and the boundary's number of atoms, in repeats of up to 2 coincidence cells, at the crystal's own composition. Most ran on the learned potential NEP89, and the learned potential PET-MAD ranked the best. The first two searches, which were independent, ended on the same energy. r²SCAN relaxed 4 candidates, and this is the lowest that ended soundly, or the simplest within 0.003 J/m² plus 0.7% of it. The cut is the weakest that the potential found among 102 flat and wavy ones, with the two weakest compared in r²SCAN.", "lab_check": "Our energies of conducting compounds' boundaries have no lab check, as we found no usable measurement.", "our_tests": "These are of samples from all our crystals. Of 62 boundaries searched again, about three times as long and from other seeds, 4 fell by 3 to 5% in energy and no other by over 1%. In 30, grains 1.7 times as thick changed the energy by 1.3% on average (at most 6.5%), and the excess volume by 0.03 Å (10% of its mean). Relaxing 13 again, with no symmetry and the program's own tolerances and test for saddles, left 12 within 0.5%, while one grain of the other transformed. On six, VASP's r²SCAN was within 3% of our DFT code's in the work of separation, and in the energy within 4%, or 0.003 J/m² for a twin of 0.02.", "doubts": ["Its work of separation is an upper bound, as a larger repeat or a further search may find a weaker cut."], "geometry": {"relation": "The upper grain is the lower one turned by 180° about the boundary's normal.", "disorientation_deg": 55.9, "lower_grain's_directions": {"x": "[1-10]", "y": "[33-8]"}, "r²SCAN_lattice_constants_A": [2.983, 2.983, 2.983], "in_series": ["symmetric tilt about [1-10], at 124.1° (the tilt angle, which is 0° on (001))"]}, "boundary_energy_J_m2": {"r²SCAN": 1.522, "PBEsol": 1.496, "RPBE": 1.34}, "work_of_separation_J_m2": {"r²SCAN": 4.23, "PBEsol": 4.57, "RPBE": 3.64}, "agreement": "The methods agree on the sign of the boundary's energy, and span 12% of r²SCAN's value. The methods agree on the sign of the work of separation, and span 22% of r²SCAN's value.", "r²SCAN_form": {"about": "A bond joins unlike atoms within 3.23 Å, so any between like atoms go uncounted. An atom is disturbed if its nearest shells, of twelve or more atoms, lie, as a root mean square, over a tenth of the shortest bond from their places in either grain. A hole's radius is the distance from its middle to the nearest nucleus. Counts are for one boundary.", "excess_volume_A3_per_A2": 0.32, "repeat_in_coincidence_cells": 1, "repeat's_area_A2": 57.0, "the_boundary's_plane_is": "a mirror", "disturbed_atoms_per_nm2": 36.9, "net_bonds_missing_per_nm2": 10.5, "bonds_cut_in_separation_per_nm2": 28.1, "shortest_distances_A": {"bicrystal": {"Al–Al": 2.54, "Al–Ru": 2.36, "Ru–Ru": 2.29}, "bulk": {"Al–Al": 2.98, "Al–Ru": 2.58, "Ru–Ru": 2.98}}, "roomiest_hole's_radius_A": {"bicrystal": 2.1, "bulk": 1.67}}, "r²SCAN_sites": {"about": "The 12 most disturbed of the boundary's unlike sites, and then the bulk's.", "columns": ["element", "height_over_the_boundary_A", "in_each_repeat", "bonds", "shortest_bond_A", "mean_bond_A", "voronoi_volume_A3"], "rows": [["Al", 0.0, 1, 8, 2.59, 2.7, 16.1], ["Al", 0.0, 1, 6, 2.36, 2.49, 13.0], ["Ru", 0.0, 1, 6, 2.53, 2.59, 13.3], ["Al", 0.0, 1, 10, 2.55, 2.75, 15.5], ["Ru", 0.0, 1, 10, 2.54, 2.75, 15.0], ["Ru", 1.14, 2, 7, 2.53, 2.64, 13.4], ["Al", 1.27, 2, 7, 2.43, 2.6, 13.3], ["Ru", 1.27, 2, 7, 2.58, 2.62, 13.8], ["Ru", 1.46, 2, 7, 2.55, 2.68, 14.6], ["Al", 2.01, 2, 7, 2.44, 2.57, 14.5], ["Al", 1.63, 2, 7, 2.52, 2.6, 14.3], ["Al", 2.52, 2, 8, 2.51, 2.57, 13.2], ["Ru", "bulk", null, 8, 2.58, 2.58, 13.3], ["Al", "bulk", null, 8, 2.58, 2.58, 13.3]]}, "r²SCAN_other_forms": [{"repeat_in_coincidence_cells": 1, "boundary_energy_J_m2": 1.566, "excess_volume_A3_per_A2": 0.27}, {"repeat_in_coincidence_cells": 2, "boundary_energy_J_m2": 1.58, "excess_volume_A3_per_A2": 0.29}], "r²SCAN_structure": {"about": "The relaxed bicrystal, in Cartesian Å. One boundary lies at z = 12.43, and the other at about 0.", "cell": [[4.219, 0.0, 0.0], [-2.109, 13.506, 0.0], [0.0, 0.0, 24.855]], "atoms": ["Al -1.05 10.10 0.00", "Al 3.16 0.35 0.00", "Al 1.05 3.67 0.00", "Ru 3.16 5.11 0.00", "Ru 1.05 8.69 0.00", "Ru -1.05 12.42 1.14", "Ru 3.16 2.62 1.27", "Al -1.05 7.49 1.27", "Ru 1.05 6.06 1.46", "Al 1.05 10.94 1.63", "Al 1.05 1.29 2.01", "Ru -1.05 9.74 2.33", "Al 3.16 4.87 2.52", "Ru 1.05 13.35 2.55", "Al 1.05 8.35 2.92", "Ru 1.05 3.51 3.03", "Al -1.05 12.00 3.64", "Ru -1.05 7.10 3.67", "Al 3.16 2.14 3.84", "Ru 1.05 10.67 4.16", "Al 1.05 5.77 4.29", "Ru 1.05 0.83 4.54", "Al -1.05 9.39 4.90", "Ru 3.16 4.46 4.99", "Al 1.05 13.00 5.27", "Ru 1.05 8.05 5.53", "Al 1.05 3.15 5.66", "Ru -1.05 11.70 6.08", "Al -1.05 6.75 6.21", "Ru 3.16 1.81 6.35", "Al 1.05 10.36 6.77", "Ru 1.05 5.45 6.90", "Al 1.05 0.51 7.16", "Ru -1.05 9.05 7.44", "Al 3.16 4.12 7.52", "Ru 1.05 12.67 7.89", "Al 1.05 7.74 8.14", "Ru 1.05 2.84 8.26", "Al -1.05 11.36 8.59", "Ru 3.16 6.40 8.76", "Al 3.16 1.51 8.79", "Ru 1.05 9.99 9.40", "Al 1.05 5.16 9.51", "Ru 1.05 0.16 9.88", "Al -1.05 8.64 9.91", "Ru 3.16 3.77 10.10", "Al 1.05 12.22 10.41", "Al 1.05 2.57 10.79", "Ru 1.05 7.45 10.97", "Al 3.16 6.02 11.16", "Ru -1.05 10.89 11.16", "Ru 3.16 1.08 11.28", "Al 3.16 3.41 12.43", "Al -1.05 13.15 12.43", "Al 1.05 9.83 12.43", "Ru -1.05 8.40 12.43", "Ru 1.05 4.82 12.43", "Ru 3.16 1.08 13.57", "Ru -1.05 10.89 13.70", "Al 3.16 6.02 13.70", "Ru 1.05 7.45 13.89", "Al 1.05 2.57 14.06", "Al 1.05 12.22 14.44", "Ru 3.16 3.77 14.76", "Al -1.05 8.64 14.94", "Ru 1.05 0.16 14.97", "Al 1.05 5.16 15.35", "Ru 1.05 9.99 15.45", "Al 3.16 1.51 16.07", "Ru 3.16 6.40 16.09", "Al -1.05 11.36 16.27", "Ru 1.05 2.84 16.59", "Al 1.05 7.74 16.72", "Ru 1.05 12.67 16.97", "Al 3.16 4.12 17.33", "Ru -1.05 9.05 17.42", "Al 1.05 0.51 17.69", "Ru 1.05 5.45 17.95", "Al 1.05 10.36 18.09", "Ru 3.16 1.81 18.50", "Al -1.05 6.75 18.64", "Ru -1.05 11.70 18.78", "Al 1.05 3.15 19.19", "Ru 1.05 8.05 19.33", "Al 1.05 13.00 19.59", "Ru 3.16 4.46 19.86", "Al -1.05 9.39 19.95", "Ru 1.05 0.83 20.31", "Al 1.05 5.77 20.56", "Ru 1.05 10.67 20.69", "Al 3.16 2.14 21.01", "Ru -1.05 7.10 21.19", "Al -1.05 12.00 21.21", "Ru 1.05 3.51 21.83", "Al 1.05 8.35 21.93", "Ru 1.05 13.35 22.31", "Al 3.16 4.87 22.34", "Ru -1.05 9.74 22.53", "Al 1.05 1.29 22.84", "Al 1.05 10.94 23.22", "Ru 1.05 6.06 23.39", "Al -1.05 7.49 23.59", "Ru 3.16 2.62 23.59", "Ru -1.05 12.42 23.71"]}, "notes_on_the_results": {"doubts": ["In r²SCAN, PBEsol and RPBE the cleaved cell is spin-polarised."]}, "run_times": ["search for the boundary's low forms, on the learned potential NEP89 (in LAMMPS) and the learned potential PET-MAD, 2 runs: 483 to 496 s each on 16 vCPUs (AMD EPYC).", "r²SCAN relaxation of the bulk, in our DFT code (2 atoms): 21 s on 16 vCPUs (AMD EPYC).", "r²SCAN relaxation of one form of the boundary, with single points of it and of the perfect crystal, in our DFT code, 3 runs (104 atoms): 206 to 284 s each on 16 vCPUs (AMD EPYC, Intel Xeon).", "r²SCAN relaxation of one form of the boundary, with single points of it and of the perfect crystal, in our DFT code (204 atoms): 421 s on 32 vCPUs (AMD EPYC).", "r²SCAN single points of the bicrystal and the perfect crystal, in our DFT code, 3 runs (104 to 204 atoms): 499 to 6,775 s each on 32 vCPUs (AMD EPYC, Intel Xeon).", "search for the weakest cut, on the learned potential PET-MAD (104 atoms): 104 s on 16 vCPUs (AMD EPYC).", "r²SCAN relaxation and single point of the cleaved cell, in our DFT code, 2 runs (104 atoms): 3,447 to 3,570 s each on 32 vCPUs (AMD EPYC, Intel Xeon).", "PBEsol relaxation of the bulk, in our DFT code (2 atoms): 11 s on 16 vCPUs (AMD EPYC).", "PBEsol single points of the bicrystal and the perfect crystal, in our DFT code (104 atoms): 614 s on 16 vCPUs (AMD EPYC).", "PBEsol single point of the cleaved cell, in our DFT code (104 atoms): 587 s on 32 vCPUs (AMD EPYC).", "RPBE relaxation of the bulk, in our DFT code (2 atoms): 16 s on 16 vCPUs (AMD EPYC).", "RPBE single points of the bicrystal and the perfect crystal, in our DFT code (104 atoms): 473 s on 16 vCPUs (Intel Xeon).", "RPBE single point of the cleaved cell, in our DFT code (104 atoms): 684 s on 32 vCPUs (AMD EPYC)."]}